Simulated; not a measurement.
{"formula": "Ba7Ge(BO3)6", "space_group": "R-3", "property": "phonon spectrum", "method": {"name": "harmonic phonons by finite displacements in r²SCAN", "program": "The DFT code for the forces and phonopy 4.13 for the interpolation, with our own scripts for the force constants and sums", "known_error": "In our tests of r²SCAN on insulators without moments, the highest optical frequency at Γ, without any longitudinal shift, was typically 1.3% from the measured one (91 crystals) and the entropy at 298 K 1.2% (62), with nine in ten within about 6 and 4%, but one soft polar mode was 30% too low."}, "notes": ["The force constants are from frozen waves at 4 distinct wavevectors, on a superlattice that is at least 16 Å across.", "The LO–TO splitting is from Born charges and ε∞ found by perturbation theory with r²SCAN.", "The optical frequencies at Γ are without the shift of the longitudinal modes.", "The sums over the modes are given whether or not the crystal survives to each temperature, and leave out anharmonicity and thermal expansion.", "An instability between the calculated wavevectors could be missed, as could a weak one to a uniform strain.", "The Debye temperature is that of a Debye spectrum with the same mean frequency, and can lie far from the usual one, which rests on the sound waves.", "The dispersion's lines are in the reciprocal axes of the conventional cell, and run from Γ up to the wave that doubles the primitive cell. A point with * is interpolated, which is least sure for the lowest branches, and can make a real mode imaginary. At ζ = 0 the longitudinal modes have their shift for that direction. Only the lowest and the highest modes are listed, and … stands for the rest.", "Wavevectors q are in the reciprocal axes of the conventional cell. After ≡ comes the shortest equivalent one.", "The remaining notes are on the crystal's structure and ground state.", "The gap in r²SCAN is typically 20 to 30% too narrow, by our tests."], "structure": {"cell": {"a": 13.019, "c": 9.494}, "sites": [["Ba", "3a", 0, 0, 0], ["Ba", "18f", 0.0362, 0.4694, 0.2989], ["Ge", "3b", 0, 0, 0.5], ["B", "18f", 0.0575, 0.1856, 0.2571], ["O", "18f", 0.0101, 0.2532, 0.212], ["O", "18f", 0.0285, 0.1375, 0.3948], ["O", "18f", 0.0338, 0.8643, 0.1776]], "relaxed_in": "r²SCAN", "starting_structure": "a guess, made by putting other elements into another crystal's structure, and relaxing or resizing it with learned potentials"}, "values": {"has_imaginary_modes": false, "highest_frequency_cm-1": 1342, "optical_frequencies_at_gamma_cm-1": [62, 63, 63, 64, 71, 71, 75, 75, 87, 92, 92, 100, 100, 118, 118, 124, 131, 131, 140, 155, 155, 157, 157, 157, 170, 170, 176, 180, 199, 199, 199, 199, 202, 220, 234, 234, 250, 250, 251, 251, 265, 265, 277, 279, 279, 282, 289, 298, 318, 318, 322, 322, 332, 338, 345, 348, 348, 569, 569, 569, 572, 572, 578, 605, 609, 609, 620, 625, 625, 735, 735, 741, 746, 746, 754, 903, 906, 906, 924, 924, 939, 1125, 1125, 1144, 1174, 1174, 1239, 1293, 1293, 1300, 1300, 1304, 1309], "highest_longitudinal_frequency_at_gamma_cm-1": 1342, "frequencies_at_zone_boundary_cm-1": {"q = (1/2, 0, 1/2)": [44, 46, 48, 54, 58, 65, 65, 68, 75, 76, 82, 85, 90, 93, 98, 108, 115, 116, 117, 123, 138, 140, 146, 149, 156, 160, 166, 168, 172, 179, 180, 190, 197, 200, 208, 214, 221, 232, 233, 251, 251, 254, 260, 267, 271, 272, 279, 280, 283, 300, 315, 315, 318, 320, 334, 336, 342, 347, 351, 367, 567, 569, 571, 573, 575, 578, 604, 608, 610, 621, 625, 626, 735, 737, 744, 746, 750, 752, 905, 906, 907, 925, 926, 939, 1127, 1150, 1156, 1167, 1173, 1253, 1288, 1298, 1299, 1305, 1313, 1329], "q = (0, 1/2, 1) ≡ (1/2, 1/2, 0)": [46, 47, 49, 54, 55, 64, 72, 72, 75, 78, 80, 85, 88, 93, 98, 103, 107, 113, 115, 127, 131, 144, 149, 150, 152, 155, 162, 167, 173, 178, 187, 188, 198, 206, 208, 214, 223, 233, 237, 246, 249, 252, 260, 264, 266, 278, 280, 284, 296, 299, 306, 314, 316, 325, 332, 336, 338, 342, 346, 376, 569, 569, 573, 574, 576, 580, 604, 608, 614, 616, 623, 630, 735, 738, 742, 749, 751, 752, 904, 904, 906, 925, 927, 938, 1130, 1136, 1146, 1160, 1168, 1263, 1286, 1288, 1290, 1309, 1329, 1335], "q = (0, 0, 3/2) ≡ (0, 1, 1/2)": [49, 49, 51, 51, 58, 62, 72, 77, 77, 77, 77, 79, 92, 92, 96, 105, 105, 109, 109, 122, 143, 143, 149, 149, 156, 158, 161, 167, 167, 168, 192, 192, 201, 201, 202, 222, 226, 232, 232, 247, 247, 252, 252, 259, 282, 284, 284, 285, 287, 287, 304, 304, 331, 332, 332, 334, 339, 352, 352, 355, 571, 571, 573, 576, 576, 580, 603, 603, 616, 616, 617, 631, 735, 735, 742, 751, 751, 754, 904, 904, 905, 927, 927, 939, 1136, 1136, 1148, 1164, 1164, 1261, 1282, 1290, 1290, 1306, 1333, 1333]}, "dispersion_cm-1": {"(ζ, 0, 0)": {"ζ = 0": [0, 0, 0, 62, 63, 64, 65, 71, 71, 75, 77, 87, 92, 92, 100, 100, 118, 124, 125, "…", 1293, 1300, 1300, 1304, 1309, 1342], "ζ = 3/4*": [45, 49, 53, 57, 63, 64, 67, 71, 73, 78, 80, 83, 89, 91, 99, "…", 1290, 1291, 1311, 1327, 1335], "ζ = 3/2": [46, 47, 49, 54, 55, 64, 72, 72, 75, 78, 80, 85, 88, 93, 98, "…", 1288, 1290, 1309, 1329, 1335]}, "(ζ, ζ, 0)": {"ζ = 0": [0, 0, 0, 62, 63, 64, 65, 71, 71, 75, 77, 87, 92, 92, 100, 100, 118, 124, 125, "…", 1293, 1300, 1300, 1304, 1309, 1342], "ζ = 1/3*": [35, 39, 53, 56, 62, 66, 69, 72, 73, 78, 82, 83, 86, 90, 96, "…", 1289, 1293, 1308, 1324, 1338], "ζ = 1/2": [46, 47, 49, 54, 55, 64, 72, 72, 75, 78, 80, 85, 88, 93, 98, "…", 1288, 1290, 1309, 1329, 1335]}, "(0, 0, ζ)": {"ζ = 0": [0, 0, 0, 63, 63, 64, 69, 71, 71, 75, 75, 87, 92, 94, 100, 100, 118, 118, 124, 131, 131, 155, 155, 157, 157, "…", 1239, 1293, 1293, 1300, 1300, 1304, 1317], "ζ = 3/4*": [47, 47, 56, 56, 57, 62, 62, 65, 68, 77, 86, 86, 92, 92, 107, 110, 110, 115, 124, 124, 130, 143, "…", 1266, 1286, 1288, 1288, 1315, 1326, 1326], "ζ = 3/2": [49, 49, 51, 51, 58, 62, 72, 77, 77, 77, 77, 79, 92, 92, 96, 105, 105, 109, 109, 122, 143, 143, 149, 149, "…", 1261, 1282, 1291, 1291, 1306, 1333, 1333]}}, "density_of_states": {"bin_width_cm-1": 100, "percent_of_modes": [16, 18, 18, 10, 0, 6, 6, 6, 0, 6, 0, 5, 4, 3]}, "mean_frequency_cm-1": 451, "mean_frequency_by_element_cm-1": {"Ba": 101, "Ge": 264, "B": 879, "O": 456}, "debye_temperature_of_the_mean_frequency_K": 866, "widest_gap_cm-1": 186, "branch_groups": [{"branches": 39, "range_cm-1": [0, 238], "kinetic_energy_percent": {"Ba": 52, "O": 41}}, {"branches": 21, "range_cm-1": [245, 383], "kinetic_energy_percent": {"O": 80}}, {"branches": 6, "range_cm-1": [566, 580], "kinetic_energy_percent": {"O": 93}}, {"branches": 6, "range_cm-1": [603, 632], "kinetic_energy_percent": {"O": 88, "B": 11}}, {"branches": 6, "range_cm-1": [735, 754], "kinetic_energy_percent": {"B": 79, "O": 21}}, {"branches": 3, "range_cm-1": [903, 911], "kinetic_energy_percent": {"O": 97}}, {"branches": 2, "range_cm-1": [924, 927], "kinetic_energy_percent": {"O": 99}}, {"branches": 1, "range_cm-1": [938, 939], "kinetic_energy_percent": {"O": 100}}, {"branches": 5, "range_cm-1": [1125, 1231], "kinetic_energy_percent": {"B": 72, "O": 28}}, {"branches": 1, "range_cm-1": [1239, 1266], "kinetic_energy_percent": {"B": 68, "O": 32}}, {"branches": 6, "range_cm-1": [1281, 1342], "kinetic_energy_percent": {"B": 74, "O": 26}}], "zero_point_energy_meV_per_atom": 83.9, "vibrational_free_energy_meV_per_atom": {"50 K": 84, "100 K": 81, "200 K": 70, "298 K": 51, "600 K": -38, "1000 K": -209}, "vibrational_entropy_J_per_K_mol_atoms": {"50 K": 2.4, "100 K": 6.9, "200 K": 15.0, "298 K": 21.2, "600 K": 35.0, "1000 K": 46.6}, "isochoric_heat_capacity_J_per_K_mol_atoms": {"50 K": 4.3, "100 K": 9.0, "200 K": 14.2, "298 K": 17.2, "600 K": 21.7, "1000 K": 23.6}, "isochoric_specific_heat_at_298_K_J_per_g_K": 0.398, "mean_on_site_force_constant_N_per_m": {"Ba": 109, "Ge": 372, "B": 591, "O": 289}, "rms_displacement_along_one_axis_at_298_K_Å": {"Ba": 0.1, "Ge": 0.073, "B": 0.087, "O": 0.104}, "rms_displacement_along_one_axis_at_0_K_Å": {"Ba": 0.039, "Ge": 0.035, "B": 0.054, "O": 0.061}, "rms_displacement_by_axis_at_298_K_Å": {"Ba": {"c": 0.102, "perpendicular to c": 0.099}, "Ge": {"c": 0.068, "perpendicular to c": 0.075}, "B": {"c": 0.084, "perpendicular to c": 0.089}, "O": {"c": 0.1, "perpendicular to c": 0.106}}}, "ground_state": {"method": "r²SCAN", "program": "dft", "energy_above_hull_meV_per_atom": 9, "magnetic_order": "none"}, "notes_on_the_results": {"notes": ["The zone's boundary is listed only where a wave doubles the cell. The softest mode there has 82% of its kinetic energy on Ba and 11% on O. Ba moves furthest."]}, "run_times": {"this_property": ["r²SCAN single point (32 atoms, 32 k-points): 20 s on 4 vCPUs (AMD EPYC).", "r²SCAN single point, 149 runs: from 8 s (32 atoms, 32 k-points) to 30 s (64 atoms, 16 k-points) on 16 vCPUs, summing to 47 min.", "r²SCAN DFPT permittivity and Born charges with their ground state (32 atoms, 3×3×3 k-mesh, further k-points of its own for the field's response): 22 s on 16 vCPUs (AMD EPYC).", "phonopy, phonon spectrum and thermal properties from given force constants (32 atoms): 8 s on 4 vCPUs (AMD EPYC).", "phonopy, phonon density of states from given force constants (32 atoms): 4 s on 4 vCPUs (AMD EPYC).", "phonopy, phonon dispersion from given force constants (32 atoms): 3 s on 4 vCPUs (AMD EPYC).", "Together these used 13 vCPU-hours."]}}